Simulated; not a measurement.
{"property": "nucleation of a metal on a surface: a small cluster, flat against heaped", "metal": "In", "atoms": 5, "substrate": "Ir(111)", "series": ["In clusters on Ir(111), by the number of atoms", "Clusters of 5 atoms on Ir(111), by the metal", "Clusters of 5 In atoms, by the substrate"], "slab": "The slab was cut from the bulk crystal, and its lowest 32 atoms are held. Its cell has 64 atoms.", "method": "Plane-wave PAW DFT, with a dipole correction, a 3×3 k-mesh and 0.15 eV of Gaussian smearing, from which the energies are extrapolated to none. r²SCAN+rVV10 (cutoff 570 eV) chose the structures. RPBE (420 eV) and PBEsol (420 eV) relaxed those again wherever they give a value, with no wider search. Each of these has its own lattice constant. In the DFT code each final energy had a search for lower electronic states with collinear spins, which doesn't try every magnetic order. There is no spin–orbit, zero-point or thermal term, and no vibrations were calculated. The free atom is in each method's lowest state, which needn't be the real atom's.", "search": "The learned potentials PET-MAD-S v1.6.0 and PET-OMat-S v1.0.0 (with D3) relaxed 200 random, grown and altered starts, and any that split or came within 4.3 Å of its periodic image was dropped. r²SCAN+rVV10 at 450 eV on a 2×2 k-mesh shifted off Γ began to relax 18 of their low structures, and went on with 8, of which 3 had the full settings. A potential also chose some of the relaxations' steps, but every structure here ends on DFT's own forces (at most 0.06 eV/Å, or 0.08 in the other relaxed methods).", "definitions": "A cluster is heaped if an atom sits on top of others, or stands over 1.2 Å above one and clearly further from the slab, so an upright one counts. Any other is called flat, and can be tilted, puckered or even three-dimensional. Either may be a saddle. One under which a bond of the slab has parted counts apart, as reacted. Reactions, alloying and defects weren't searched for. But for their difference, the energies are of the lower of flat and heaped, and a positive binding is a gain.", "known_errors": "This method missed our own marks against measurements. In r²SCAN+rVV10, dimers' binding on metals had a median error of 47% (0.09 eV; always guessing the measured median gives 34%), too strong in 6 of 14, with the right sign in 10 of 11 changes over 0.1 eV. Lone atoms' binding, nearly all on metals, had a median error of 26% (0.53 eV; always guessing the measured median gives 15%), too strong in 21 of 26, with the right sign in 48 of 62 changes over 0.1 eV. Whether the flat cluster of six is the lower gave the observed wetting in 50 of 59 pairs, and wrongly said 'wets' in 9 and 'does not wet' in 0, while guessing that metals alone are wetted gets 50. No nitride, silica or passivated face was among these. A search of twice the effort from another seed, on 25 random pairs of this sort, ended over 0.1 eV lower for 8 of 129 structures and as much higher for 1 (by at most 1.2 eV, or 11% of that one's binding against free atoms). It found 6 forms that the first hadn't, and missed 3. With a denser mesh (and a metal one layer thicker) or a wider sheet, the binding per atom of 12 clusters of four against free atoms moved by at most 0.09 eV (2%). Heaped less flat moved by at most 0.11 eV (10% of its mean size), but for one case whose new search missed the lowest heap, by 2.0 eV.", "doubts": ["Some of these results are doubtful; see the notes after them."], "energies_eV": {"heaped less flat, for the whole cluster (positive if flat is lower)": {"r²SCAN+rVV10": 1.08, "RPBE": 0.7, "PBEsol": 0.93}, "binding per atom, against lone adatoms": {"r²SCAN+rVV10": 0.09, "RPBE": -0.02, "PBEsol": 0.08}, "binding of the last atom, against a lone adatom": {"r²SCAN+rVV10": 0.12, "RPBE": -0.04, "PBEsol": 0.09}, "binding per atom, against free atoms": {"r²SCAN+rVV10": 3.75, "RPBE": 2.8, "PBEsol": 3.67}, "binding against two clusters, of 3 and 2 atoms": {"r²SCAN+rVV10": 0.19, "RPBE": -0.06, "PBEsol": 0.12}}, "agreement_on_the_sign": {"heaped less flat, for the whole cluster (positive if flat is lower)": "all 3 methods agree", "binding per atom, against lone adatoms": "too close to tell, as a value is within 0.04 eV of zero"}, "structures_in_r²SCAN+rVV10": {"surface_cell_ang": [[10.84, 0.0], [5.42, 9.39]], "flat": {"shape": "planar", "raised_atoms": 0, "distances_between_neighbours_ang": [3.03, 3.08, 3.09, 3.18, 3.27], "each_atom's_nearest_in_the_slab_ang": ["Ir 2.76, Ir 2.81, Ir 2.88", "Ir 2.70, Ir 2.85, Ir 2.87", "Ir 2.71, Ir 2.84, Ir 2.86", "Ir 2.76, Ir 2.78, Ir 2.83", "Ir 2.71, Ir 2.81, Ir 2.87"], "heights_over_the_clean_slab's_highest_atom_but_H_ang": [2.37, 2.35, 2.35, 2.32, 2.34], "largest_move_of_a_slab_atom_but_H_ang": 0.06, "bader_charge_e": 2.15, "atoms'_Hirshfeld_moments_muB": [0.0, 0.0, 0.0, 0.0, 0.0], "moment_of_the_cell_muB": 0.0, "work_function_eV": 4.64, "binding_within_the_cluster_lifted_off_and_frozen_eV": 6.19, "binding_of_that_frozen_cluster_to_the_slab_eV": 12.59, "distance_to_its_periodic_image_ang": 4.5, "atoms_from_its_middle_ang": ["In -0.68 -0.95 0.02", "In 2.35 2.28 0.00", "In -0.73 2.23 0.00", "In -3.29 -2.58 -0.02", "In 2.35 -0.98 -0.01"], "nearest_slab_atoms_ang": ["Ir 3.56 2.96 -2.31", "Ir -1.93 2.97 -2.31", "Ir 3.55 -1.77 -2.30", "Ir -3.25 -4.12 -2.31", "Ir -1.88 -1.75 -2.33", "Ir -4.63 -1.73 -2.31", "Ir -0.56 0.60 -2.32", "Ir 2.19 0.60 -2.32", "Ir 0.81 2.97 -2.30", "Ir 0.81 -1.77 -2.30"]}, "heaped": {"shape": "three-dimensional", "raised_atoms": 1, "distances_between_neighbours_ang": [3.16, 3.16, 3.16, 3.17, 3.17, 3.17, 3.31, 3.31], "each_atom's_nearest_in_the_slab_ang": ["Ir 2.67, Ir 2.83, Ir 2.86", "Ir 4.67", "Ir 2.66, Ir 2.85, Ir 2.86", "Ir 2.66, Ir 2.85, Ir 2.85", "Ir 2.67, Ir 2.83, Ir 2.87"], "heights_over_the_clean_slab's_highest_atom_but_H_ang": [2.33, 4.51, 2.33, 2.33, 2.33], "largest_move_of_a_slab_atom_but_H_ang": 0.06, "bader_charge_e": 1.85, "atoms'_Hirshfeld_moments_muB": [0.0, 0.0, 0.0, 0.0, 0.0], "moment_of_the_cell_muB": 0.0, "work_function_eV": 4.45, "binding_within_the_cluster_lifted_off_and_frozen_eV": 6.78, "binding_of_that_frozen_cluster_to_the_slab_eV": 10.91, "distance_to_its_periodic_image_ang": 6.5, "atoms_from_its_middle_ang": ["In -1.58 -1.66 -0.44", "In 0.00 0.00 1.74", "In -1.59 1.65 -0.44", "In 1.58 1.66 -0.44", "In 1.59 -1.66 -0.44"], "nearest_slab_atoms_ang": ["Ir -2.75 2.36 -2.73", "Ir 2.75 2.36 -2.73", "Ir -2.74 -2.39 -2.73", "Ir 2.74 -2.39 -2.73", "Ir 1.37 -0.02 -2.73", "Ir -1.36 -0.02 -2.73", "Ir 0.00 2.36 -2.70", "Ir 0.00 -2.38 -2.71"]}}, "lone_adatom": {"binding_against_the_free_atom_eV": {"r²SCAN+rVV10": 3.67, "RPBE": 2.82, "PBEsol": 3.59}, "in_r²SCAN+rVV10": {"each_atom's_nearest_in_the_slab_ang": ["Ir 2.78, Ir 2.78, Ir 2.78"], "heights_over_the_clean_slab's_highest_atom_but_H_ang": [2.28], "largest_move_of_a_slab_atom_but_H_ang": 0.06, "bader_charge_e": 0.57, "atoms'_Hirshfeld_moments_muB": [0.0], "moment_of_the_cell_muB": 0.0, "work_function_eV": 5.09}}, "free_atom's_unpaired_electrons": {"r²SCAN+rVV10": 1.0, "RPBE": 1.0, "PBEsol": 1.0}, "clean_slab_in_r²SCAN+rVV10": {"work_function_eV": 5.57}, "other_runs": "Those of the lone adatom, the clean slab and the other references are in this pair's record of two atoms, and each smaller cluster's in its own.", "notes_on_the_results": {"doubts": ["With 4 In a learned potential gave a lower structure that came too near its periodic image, such as an endless chain, so a larger cell may hold a lower and longer shape."]}, "run_times": ["search for a cluster's structures on the learned potential PET-MAD-S v1.6.0 (69 atoms): 369 s on 8 vCPUs (AMD EPYC).", "search for a cluster's structures on the learned potential PET-OMat-S v1.0.0 (69 atoms): 216 s on 8 vCPUs (AMD EPYC).", "r²SCAN+rVV10 points of a first look at a cluster (first steps chosen on PET-MAD-S v1.6.0, corrected to them), in the DFT code, 10 runs (69 atoms): 17 to 24 s each on one H100.", "r²SCAN+rVV10 points of a first look at a cluster (first steps chosen on PET-OMat-S v1.0.0, corrected to them), in the DFT code, 8 runs (69 atoms): 16 to 28 s each on one H100.", "r²SCAN+rVV10 points that relax a cluster, with the search for lower states (first steps chosen on PET-MAD-S v1.6.0, corrected to them), in the DFT code (69 atoms): 50 s on one H100.", "r²SCAN+rVV10 points that relax a cluster, with the search for lower states (first steps chosen on PET-OMat-S v1.0.0, corrected to them), in the DFT code, 2 runs (69 atoms): 47 s each on one H100.", "RPBE points that relax a cluster, with the search for lower states (first steps chosen on PET-MAD-S v1.6.0, corrected to them), in the DFT code (69 atoms): 28 s on one H100.", "PBEsol points that relax a cluster, with the search for lower states (first steps chosen on PET-MAD-S v1.6.0, corrected to them), in the DFT code (69 atoms): 26 s on one H100.", "r²SCAN+rVV10 single points of a cluster lifted off its slab, with the search for lower states, in the DFT code, 2 runs (5 atoms): 12 to 14 s each on one H100.", "RPBE points that relax a cluster, with the search for lower states (first steps chosen on PET-OMat-S v1.0.0, corrected to them), in the DFT code (69 atoms): 28 s on one H100.", "PBEsol points that relax a cluster, with the search for lower states (first steps chosen on PET-OMat-S v1.0.0, corrected to them), in the DFT code (69 atoms): 24 s on one H100."]}